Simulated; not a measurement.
{"formula": "La3AuGeS7", "space_group": "P6_3", "property": "elastic stiffness", "method": {"name": "r²SCAN, from the stresses under strains of about 1% with the atoms relaxed, at 0 K", "program": "dft", "known_error": "In our tests of r²SCAN on semiconductors and insulators without moments, the bulk modulus was typically 6% from the measured one (167 crystals), and the shear modulus 4%, mostly too high (57)."}, "notes": ["The constants are the independent ones, in Voigt's notation, with x along a and y in the plane of a and b.", "The first three moduli are a polycrystal's, as Hill's means of Reuss's and Voigt's bounds, and they give the sound speeds and the Debye temperature. The hydrostatic bulk modulus is a single crystal's, in the limit of zero pressure. The minimum conductivity is Cahill's estimate of what vibrations alone would carry in the same solid fully disordered, at high temperature, and isn't the crystal's.", "An elastically stable crystal can still have unstable vibrations.", "The values leave out spin–orbit coupling.", "The remaining notes are on the crystal's structure and ground state.", "The gap in r²SCAN is typically 20 to 30% too narrow, by our tests.", "With spin–orbit coupling a gap in r²SCAN is usually too narrow, so it needn't be nearer the real one than the gap without."], "structure": {"cell": {"a": 10.455, "c": 5.931}, "sites": [["La", "6c", 0.1245, 0.358, 0], ["Au", "2a", 0, 0, 0.4753], ["Ge", "2b", "1/3", "2/3", 0.5855], ["S", "2b", "1/3", "2/3", 0.2163], ["S", "6c", 0.0913, 0.2642, 0.486], ["S", "6c", 0.1104, 0.5874, 0.7353]], "relaxed_in": "r²SCAN", "starting_structure": "a guess, made by putting other elements into another crystal's structure, and relaxing or resizing it with learned potentials"}, "values": {"bulk_modulus_GPa": 66.0, "shear_modulus_GPa": 33.8, "young_modulus_GPa": 86.5, "poisson_ratio": 0.28, "elastically_stable": true, "elastic_constants_GPa": {"C11": 112, "C12": 39.2, "C13": 46.0, "C33": 108, "C44": 33.1}, "density_g_per_cm3": 5.39, "hydrostatic_bulk_modulus_GPa": 66.0, "bulk_modulus_bounds_GPa": [66.0, 66.0], "shear_modulus_bounds_GPa": [33.7, 33.9], "universal_anisotropy_index": 0.03, "bulk_over_shear_modulus": 1.95, "young_moduli_along_x_y_z_GPa": [88.1, 88.1, 79.6], "linear_compressibilities_along_x_y_z_per_TPa": [5.12, 5.12, 4.91], "longitudinal_sound_speed_km_per_s": 4.54, "transverse_sound_speed_km_per_s": 2.5, "mean_sound_speed_km_per_s": 2.79, "debye_temperature_K": 290, "minimum_lattice_thermal_conductivity_W_per_m_K": 0.65}, "ground_state": {"method": "r²SCAN", "program": "dft", "energy_above_hull_meV_per_atom": 0, "magnetic_order": "none"}, "run_times": {"this_property": ["r²SCAN relaxation in a fixed cell for the elastic constants, 5 runs (24 atoms, 45 k-points): from 20 s (3 steps) to 78 s (5 steps) on 16 vCPUs (AMD EPYC), summing to 3.7 min."]}}